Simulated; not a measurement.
{"material": "P6₃/mmc Co(0001) on P6₃mc ZnO(0001)A", "family": "metals on semiconductors and insulators", "design": {"substrate": "ZnO", "film": "Co", "fit": 1}, "method": "One abrupt interface between two stoichiometric slabs in vacuum, at 0 K, with the film strained to the substrate. Each crystal was relaxed beforehand in r²SCAN+rVV10 in VASP. The learned potential PET-MAD ranked its faces and endings, and with D3 chose the arrangement, and but for a ferromagnet set the film's thinning and inner displacements and each slab's far face, which DFT holds as they are. r²SCAN+rVV10 in our DFT code (PAW, 480 eV, dipole correction) relaxed up to 6 Å on each side of the interface, and the same atoms of each slab alone, for up to three pairs of endings. The values are those of the pair with the highest work of separation less what its two cuts cost in the potential. Band edges are those of the unstrained bulk crystals in HSE06, plus any spin–orbit shift from r²SCAN in VASP, lined up by the atoms' potentials in each slab's middle, and followed to the interface along any field there.", "check_against_measurements": {"summary": "The barriers were compared with published measurements on 249 pairs, whatever face was measured and with a pair's two barriers related by its measured gap, and were 0.45 eV off for electrons and 0.53 for holes (root mean square), with the largest misses on wide gaps. Their differences between two substrates under one metal beat predicting none, though for electrons only narrowly without the gaps of over 5 eV, but those between two metals on one substrate didn't: they were 0.44 eV off against 0.38, though 70% of those measured at 0.2 eV or more had the right sign. The works were compared with those of 62 pairs, mostly from liquid drops on ceramics or glass and then raised by 28% (the median by which the solid metals' calculated surface energies exceed their liquids' measured surface tensions), and were 0.76 J/m² too high on average, most of all on nitrides, SiC and diamond, and their differences were worse than predicting none (1.04 against 0.54 J/m²). The dipole is unchecked. Where two metals' barriers were calculated to differ by 0.65 eV or more, the measured difference was typically a third of that, so a ranking of metals is the calculation's, and may not hold in real contacts. The 25 electron barriers that were calculated at 0.6 eV or less, with 1.5 eV or more for holes, were 0.5 eV too low on average. About a fifth of the library was added after this comparison: most of its magnets, ordered alloys and semimetals, every crystal of over 24 atoms, and those with Pr, Nd or a noble gas. Eleven electron barriers with those metals, seven of them Cr's, were then 0.77 eV off, or 0.43 without Cr on BN, which was 2.2 eV too low. Three more were stopped unfinished.", "properties": {"electron barrier": {"bar": "missed, with an error in a change of substrate of 0.63 eV, against a bar of 0.40 and 1.31 for predicting no change", "least_change_taken_as_resolved": "0.65 eV"}, "hole barrier": {"bar": "missed, with an error in a change of substrate of 0.80 eV, against a bar of 0.40 and 1.71 for predicting no change", "least_change_taken_as_resolved": "0.8 eV"}}, "failed": {"a barrier's change between two metals on one substrate": "an error of 0.44 eV, against a bar of 0.40 and 0.38 for predicting no change", "work of separation": "an error in a change of 1.04 J/m², against a bar of 0.45 and 0.54 for predicting no change"}}, "known_limit": "Against measurements of liquid metals on crystals with a gap, this method's works of separation did worse than predicting no change. They are those of ideal, clean faces, and can be many times the measured ones, above all on diamond, SiC and nitrides. Where a line on other endings gives only their values, their warnings weren't printed. Such an ending may have a field, charge in its bands, next to no gap or rearranged atoms, as about half of those in a test of junctions did.", "warnings": ["Nothing tests whether the two crystals would react, or whether this interface could be grown. Other faces, endings or oxygen contents can give very different values."], "caution": "Some of these results are doubtful; see the notes after them.", "substrate": {"formula": "ZnO", "space_group": "P6_3mc", "lattice_lengths_A": [3.232, 3.232, 5.202], "face": "(0001)A", "cells_in_the_ending": 4, "outer_planes_before_relaxing": "O, Zn₄ at 2.0 Å, O₄ at 2.6 Å", "hse06_gap_eV": 2.52, "spin_orbit_coupling_included": true, "bare_ionisation_energy_eV": 7.41, "bare_electron_affinity_eV": 4.88}, "film": {"formula": "Co", "space_group": "P6_3/mmc", "lattice_lengths_A": [2.466, 2.466, 4.003], "face": "(0001)", "cells_in_the_ending": 1, "outer_planes_before_relaxing": "Co, Co at 2.0 Å", "bare_work_function_eV": 5.13}, "fit": "7 cells of Co(0001) on 4 of ZnO(0001)A, with [41-50] along [11-20], in 36.2 Å² and 114 atoms; the film is strained by −0.9% and −0.9% in the plane and +1.0% along its normal", "values": {"electron_barrier_eV": 0.59, "hole_barrier_eV": 1.93, "work_of_separation_J_per_m2": 2.35, "shortest_distance_across_A": 1.91, "interface_dipole_eV": -0.34}, "standard_errors": {}, "definitions": {"electron_barrier_eV": "The substrate's conduction edge less the Fermi level.", "hole_barrier_eV": "The Fermi level less the substrate's valence edge.", "work_of_separation_J_per_m2": "The energy to part the interface into two relaxed slabs, with the film still strained.", "shortest_distance_across_A": "The shortest distance between an atom of the substrate and one of the film.", "interface_dipole_eV": "How far joining raises the film's levels against the substrate's, from where a common vacuum level puts them."}, "search": ["the learned potential PET-MAD, with D3's dispersion, relaxed 32 placings of 2 pairs of endings, and has a work of separation of 2.71 J/m² for this one", "ZnO(0001)A is made neutral by a partly filled outer plane, and ends, before relaxing and in 4 cells of its face, in O, Zn₄ at 2.0 Å, O₄ at 2.6 Å", "Co ends, before relaxing and in one cell of its face, in Co, Co at 2.0 Å", "the potential has no spin, and was given Ni in place of Co", "in the search, ferromagnetic Co kept its bulk's structure throughout"], "other_endings": ["in the same DFT with ZnO ending in Zn₃, O₄ at 0.6 Å, Zn₄ at 2.6 Å, which ranks 0.91 J/m² behind: electron barrier 0.70 eV, hole barrier 1.82 eV, dipole +0.83 eV and work of separation 1.41 J/m²"], "bonding": "shortest distance across 1.91 Å (Co–O, the film's atom first); contacts within 1.17 times their covalent radii and 0.7 Å of both atoms' shortest: Co–O 8.3 per nm² at 1.91 Å, Co–Zn 8.3 per nm² at 2.71–2.72 Å", "structure": {"cell_A": [[6.464, 0.0, 0.0], [-3.232, 5.598, 0.0], [0.0, 0.0, 48.0]], "symbols": "O O O Zn Zn Zn Zn O O O O Zn Zn Zn Zn O O O O Zn Zn Zn Zn O O O O Zn Zn Zn Zn O O O O Zn Zn Zn Zn O O O O Zn Zn Zn Zn O O O O Zn Zn Zn Zn O O O O Zn Zn Zn Zn O O O O Zn Zn Zn Zn O Co Co Co Co Co Co Co Co Co Co Co Co Co Co Co Co Co Co Co Co Co Co Co Co Co Co Co Co Co Co Co Co Co Co Co Co Co Co Co Co Co Co", "substrate_atoms": 72, "positions_from_the_learned_potential_A": [[3.26, 3.75, 7.06], [1.61, 0.9, 7.05], [-0.03, 3.75, 7.06], [1.61, 4.39, 7.63], [2.99, 2.0, 7.63], [-1.62, 4.67, 7.56], [0.24, 2.0, 7.64], [1.62, 4.68, 9.57], [3.24, 1.86, 9.57], [-1.62, 4.67, 9.61], [-0.01, 1.86, 9.58], [4.85, 0.93, 10.21], [3.25, 3.74, 10.21], [1.62, 0.91, 10.21], [-0.02, 3.74, 10.21], [4.85, 0.93, 12.18], [3.23, 3.73, 12.18], [1.62, 0.93, 12.18], [-0.0, 3.73, 12.18], [1.62, 4.66, 12.81], [3.23, 1.87, 12.81], [-1.62, 4.66, 12.81], [-0.0, 1.87, 12.81], [1.62, 4.66, 14.78], [3.23, 1.87, 14.78], [-1.62, 4.66, 14.78], [-0.0, 1.87, 14.78], [4.85, 0.93, 15.41], [3.23, 3.73, 15.41], [1.62, 0.93, 15.41], [-0.0, 3.73, 15.41], [4.85, 0.93, 17.38], [3.23, 3.73, 17.38], [1.62, 0.93, 17.38], [-0.0, 3.73, 17.38], [1.62, 4.66, 18.01], [3.23, 1.87, 18.01], [-1.62, 4.66, 18.01], [-0.0, 1.87, 18.01], [1.62, 4.66, 19.98], [3.23, 1.87, 19.98], [-1.62, 4.66, 19.98], [-0.0, 1.87, 19.98], [4.85, 0.93, 20.61], [3.23, 3.73, 20.61], [1.62, 0.93, 20.61], [-0.0, 3.73, 20.61], [4.85, 0.93, 22.58], [3.23, 3.73, 22.58], [1.62, 0.93, 22.58], [-0.0, 3.73, 22.58], [1.62, 4.66, 23.21], [3.23, 1.87, 23.21], [-1.62, 4.66, 23.21], [-0.0, 1.87, 23.21], [1.62, 4.67, 25.19], [3.23, 1.86, 25.17], [-1.62, 4.66, 25.19], [0.0, 1.86, 25.19], [4.83, 0.94, 25.81], [3.23, 3.71, 25.81], [1.63, 0.94, 25.81], [0.0, 3.73, 25.77], [4.81, 0.96, 27.77], [3.23, 3.68, 27.77], [1.67, 0.95, 27.77], [0.0, 3.73, 27.77], [1.61, 4.67, 28.38], [3.24, 1.86, 28.62], [-1.62, 4.65, 28.38], [0.01, 1.86, 28.37], [0.01, 0.01, 29.69], [1.39, 3.47, 40.95], [0.01, 3.74, 38.92], [1.39, 3.47, 36.9], [0.01, 3.74, 34.88], [1.39, 3.47, 32.86], [0.01, 3.74, 30.84], [-0.92, 2.67, 40.95], [4.16, 2.94, 38.92], [-0.92, 2.67, 36.9], [4.16, 2.94, 34.88], [-0.92, 2.67, 32.86], [4.16, 2.94, 30.84], [0.93, 1.07, 40.95], [-0.45, 1.34, 38.92], [0.93, 1.07, 36.9], [-0.45, 1.34, 34.88], [0.93, 1.07, 32.86], [-0.45, 1.34, 30.84], [3.24, 1.87, 40.95], [1.85, 2.14, 38.92], [3.24, 1.87, 36.9], [1.85, 2.14, 34.88], [3.24, 1.87, 32.86], [1.85, 2.14, 30.84], [5.09, 0.27, 40.95], [3.7, 0.54, 38.92], [5.09, 0.27, 36.9], [3.7, 0.54, 34.88], [5.09, 0.27, 32.86], [3.7, 0.54, 30.84], [3.7, 4.27, 40.95], [2.32, 4.54, 38.92], [3.7, 4.27, 36.9], [2.32, 4.54, 34.88], [3.7, 4.27, 32.86], [2.32, 4.54, 30.84], [-0.45, 5.07, 40.95], [-1.84, 5.34, 38.92], [-0.45, 5.07, 36.9], [-1.84, 5.34, 34.88], [-0.45, 5.07, 32.86], [-1.84, 5.34, 30.84]], "relaxed_positions_A": [[3.26, 3.75, 7.06], [1.61, 0.9, 7.05], [-0.03, 3.75, 7.06], [1.61, 4.39, 7.63], [2.99, 2.0, 7.63], [-1.62, 4.67, 7.56], [0.24, 2.0, 7.64], [1.62, 4.68, 9.57], [3.24, 1.86, 9.57], [-1.62, 4.67, 9.61], [-0.01, 1.86, 9.58], [4.85, 0.93, 10.21], [3.25, 3.74, 10.21], [1.62, 0.91, 10.21], [-0.02, 3.74, 10.21], [4.85, 0.93, 12.18], [3.23, 3.73, 12.18], [1.62, 0.93, 12.18], [0.0, 3.73, 12.18], [1.62, 4.66, 12.81], [3.23, 1.87, 12.81], [-1.62, 4.66, 12.81], [0.0, 1.87, 12.81], [1.62, 4.66, 14.78], [3.23, 1.87, 14.78], [-1.62, 4.66, 14.78], [0.0, 1.87, 14.78], [4.85, 0.93, 15.41], [3.23, 3.73, 15.41], [1.62, 0.93, 15.41], [0.0, 3.73, 15.41], [4.85, 0.93, 17.38], [3.23, 3.73, 17.38], [1.62, 0.93, 17.38], [0.0, 3.73, 17.38], [1.62, 4.66, 18.01], [3.23, 1.87, 18.01], [-1.62, 4.66, 18.01], [0.0, 1.87, 18.01], [1.62, 4.66, 19.98], [3.23, 1.87, 19.98], [-1.62, 4.66, 19.98], [0.0, 1.87, 19.98], [4.85, 0.93, 20.61], [3.23, 3.73, 20.61], [1.62, 0.93, 20.61], [0.0, 3.73, 20.61], [4.85, 0.93, 22.58], [3.23, 3.73, 22.58], [1.62, 0.93, 22.58], [0.0, 3.73, 22.58], [1.62, 4.66, 23.21], [3.23, 1.87, 23.21], [-1.62, 4.66, 23.21], [0.0, 1.87, 23.21], [1.62, 4.66, 25.18], [3.23, 1.87, 25.15], [-1.61, 4.67, 25.18], [-0.0, 1.86, 25.18], [4.83, 0.94, 25.79], [3.24, 3.71, 25.79], [1.63, 0.94, 25.79], [0.0, 3.73, 25.79], [4.79, 0.95, 27.74], [3.24, 3.67, 27.74], [1.67, 0.97, 27.74], [0.0, 3.73, 27.79], [1.64, 4.67, 28.36], [3.24, 1.87, 28.58], [-1.63, 4.68, 28.36], [-0.0, 1.84, 28.35], [0.01, 0.01, 29.64], [1.39, 3.47, 40.95], [0.01, 3.74, 38.93], [1.39, 3.47, 36.91], [0.01, 3.74, 34.95], [1.38, 3.47, 32.87], [0.01, 3.74, 30.88], [-0.92, 2.68, 40.95], [4.16, 2.94, 38.93], [-0.92, 2.68, 36.91], [4.16, 2.94, 34.93], [-0.92, 2.68, 32.87], [4.19, 2.89, 30.91], [0.93, 1.08, 40.95], [-0.45, 1.34, 38.93], [0.93, 1.08, 36.91], [-0.45, 1.35, 34.93], [0.93, 1.07, 32.86], [-0.44, 1.36, 30.91], [3.24, 1.88, 40.95], [1.85, 2.14, 38.93], [3.24, 1.88, 36.91], [1.86, 2.14, 34.93], [3.24, 1.87, 32.87], [1.88, 2.19, 30.91], [5.09, 0.28, 40.95], [3.7, 0.54, 38.93], [5.09, 0.28, 36.91], [3.7, 0.54, 34.93], [5.08, 0.28, 32.86], [3.64, 0.54, 30.91], [3.7, 4.27, 40.95], [2.32, 4.54, 38.93], [3.7, 4.27, 36.91], [2.32, 4.54, 34.93], [3.7, 4.27, 32.86], [2.29, 4.54, 30.91], [-0.45, 5.07, 40.95], [-1.84, 5.34, 38.93], [-0.45, 5.07, 36.91], [-1.84, 5.34, 34.93], [-0.45, 5.07, 32.87], [-1.83, 5.32, 30.91]], "largest_force_eV_per_A": 0.042}, "notes_on_the_results": {"warnings": ["The slab of ZnO carries a field, by which its levels are put 0.23 eV higher at the interface than in its middle. The values are less sure for that.", "Alone, the slab of ZnO has states deep in its gap, as a face that isn't fully reconstructed does. Its bare levels, the dipole and the work may therefore be far from a real surface's.", "The interface has rearranged, moving an atom of O in ZnO by 2.0 Å. The work includes that, and another search could end elsewhere."]}, "run_times": ["structure search with the learned potential PET-MAD and D3 (114 atoms): 335 s on 16 vCPUs (AMD EPYC).", "r²SCAN+rVV10 potentials and edges of a bulk crystal in our DFT code (4 atoms): 4 s on 16 vCPUs (AMD EPYC).", "HSE06 band edges of a bulk crystal in our DFT code (4 atoms): 13 s on 16 vCPUs (Intel Xeon).", "r²SCAN+rVV10 relaxation of a slab in our DFT code, 5 runs (42 to 114 atoms): 79 to 3,077 s each on 16 vCPUs (AMD EPYC).", "r²SCAN+rVV10 single point of a slab in our DFT code, 2 runs (114 atoms): 496 to 543 s each on 60 vCPUs (AMD EPYC).", "r²SCAN+rVV10 single point of a slab in our DFT code, 3 runs (42 to 72 atoms): 70 to 114 s each on 16 vCPUs (AMD EPYC, Intel Xeon)."]}